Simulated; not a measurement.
{"formula": "KAu3Si2", "space_group": "C2/m", "property": "Bader charges", "method": {"name": "r²SCAN, with Bader's analysis of the density", "program": "our DFT code", "known_error": "In our tests on over 100 crystals, our DFT code's and VASP's mean charges of an element differed by 0.01 e in the median, and by about 0.3 e at most, in perchlorates, where our DFT code's match a calculation with all the electrons."}, "notes": ["Sites are numbered by element in the order of the structure's list, and are given only where an element's atoms differ by 0.05 e or more.", "A Bader charge is not an oxidation state: in a salt it's usually smaller, and in an alloy it also counts how the atoms share the space.", "Our own script averages the atoms' charges, and gives any maximum of the density on a bond between two like atoms of a non-metal or metalloid to those atoms.", "Electrons between the atoms, as in an electride, count as an atom's unless the density has a maximum there.", "The values leave out spin–orbit coupling."], "values": {"mean_charges_e": {"K": 0.81, "Au": -0.82, "Si": 0.83}, "charges_of_unlike_sites_e": {"Au1": -0.78, "Au2": -0.85}, "mean_basin_volumes_Å3": {"K": 20.3, "Au": 28.8, "Si": 14.2}}, "structure": {"cell": {"a": 12.52, "b": 4.68, "c": 4.852, "beta": 108.04}, "sites": [["K", "2a", 0, 0, 0], ["Au", "2d", 0, 0.5, 0.5], ["Au", "4i", 0.2459, 0, 0.8297], ["Si", "4i", 0.2972, 0, 0.3827]], "relaxed_in": "r²SCAN", "starting_structure": "a guess, made by putting other elements into another crystal's structure, and relaxing or resizing it with learned potentials"}, "ground_state": {"method": "r²SCAN", "program": "our DFT code", "energy_above_hull_meV_per_atom": 5, "magnetic_order": "none"}, "notes_on_the_results": {"notes": ["The remaining notes are on the crystal's structure and ground state.", "Spin–orbit coupling takes the ground state's density of states at the Fermi level from 0.11 to 0.09 per eV per atom."]}, "run_times": {"this_property": ["Our DFT code, r²SCAN single point with Bader charges (6 atoms, 750 k-points): 13 s on 4 vCPUs (AMD EPYC)."]}}